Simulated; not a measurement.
{"film": "amorphous In–Ga–Zn oxide (In:Ga:Zn = 2:1:2)", "defect": "one added O", "series": "Added O atoms in amorphous In–Ga–Zn oxide (In:Ga:Zn = 2:1:2), from site to site", "method": "Plane-wave PAW DFT in our DFT code, at the one k-point (¼, ¼, ¼) and at the film's own fixed lattice. r²SCAN found the structures, with the middle of a smooth cutoff at 330 eV in the searches and then at 540 eV. HSE06, DD-PBE0 and HISS are single points at those structures, at 510 eV. DD-PBE0 has 1/ε∞ = 0.265 of exact exchange, by the film's calculated ε∞, and HISS is a double range-separated hybrid. An even number of electrons was relaxed without spin, and then tested for a lower magnetic state in r²SCAN, but in the hybrids only at a peroxide's saddles with a narrow gap. \"HSE06, relaxed\" is no single point, but has each structure converged again in HSE06. At each charge DFT relaxed starting structures about the site. Where a first round of those gave a form of the wanted sort, with an even number of electrons, a learned potential proposed more. The lowest form of that sort was taken, which needn't be the lowest in the cell. Where hops were searched, it then settled, step by step, into any lower minimum that it reaches with its charge kept, either over less than 0.2 eV or, if that minimum is no hop away, by a way no higher than its lowest hop. The film wasn't annealed about it. At −2 the added O is an oxide ion like the rest, and is taken to be the one that is left over when all O are matched to the perfect film's sites by the least movement. At 0 two O are bonded, as a peroxide. The first starts lay within about 3.5 Å of the chosen O, and were followed wherever they relaxed to. The charge −1, which has one hole within 4.2 Å of the added O, was searched from their forms. A single hole counts as trapped if two atoms have at least 0.45 of its spin in r²SCAN, by Hirshfeld's moments. r²SCAN tends to spread a hole, and to distort the film too little about it. It may find none where a hybrid would, and the hybrids' single points may bind one too weakly. That, or a missed form, would make the correlation energy U too low. So a hole was also relaxed in HSE06 directly, with the metals pushed back from one O near the defect, and the spin set there. It began from r²SCAN's lowest minimum, or from the form with no hole, and r²SCAN's starts may include its result. In \"HSE06, relaxed\", levels and comparisons between sites take the lower of the two forms, unless that hole went over 4.2 Å away. Where it's over 0.1 eV the lower, those comparisons leave out the other methods' values that involve this charge, as a film's means always do. They leave out those values in every method where HSE06's hole didn't stay at the defect, and r²SCAN's lies over 0.2 eV above one that spread or went elsewhere. A hop moves the defect by over 1.5 Å, or changes which anions are bonded to each other. It keeps its charge all the way, and in r²SCAN has a barrier back of at least 0.15 eV. Ways on which the charge leaves for a band weren't aimed at, and don't count. An oxide ion often moves by pushing on the next, so any O within 3 Å of it may make that move. But where the spare's own place moves no more than 1.5 Å, it's called a rearrangement, and isn't ranked among the ion's hops. A peroxide's paths were searched without spin, so a lower one on which its two holes part would be missed. A hop's barrier is r²SCAN's highest saddle over the start, with no zero-point energy or correction for images. Where it has several, those within 0.1 eV of that one were tested too, and some lower ones, as where its prefactor is large. So was every saddle at which a peroxide's bond is over 1.6 Å long, or shared with a third O, as the hybrids raise those. Its rate adds the waiting time over any of them that lengthens the wait by a quarter or more in some method. An untested one may still be the slowest. A rate is along that one way, and counts no time in any minimum but the start. A hop's end may fall further. A single hop may be undone, so these aren't the activation energies of diffusion. Climbing-image nudged elastic bands (NEBs) ran towards the likeliest neighbouring minima. A saddle was sought at each hump, and any that converged was relaxed down both sides, until saddles, or NEBs with no hump, joined the two ends, or a few rounds had run. The lowest hops found are given, with each sort of end in turn. Rates are from harmonic transition-state theory with quantum modes and no thermal expansion, times Skodje and Truhlar's tunnelling factor for a parabolic barrier. A prefactor is one saddle's rate divided by exp(−barrier/kT), so it includes the zero-point energy, which the barrier leaves out. Every method's rate has r²SCAN's prefactor, in which any other mode within 15 cm⁻¹ of zero counts as 15. The modes are the whole cell's, at the lower cutoff. Structures and charges are r²SCAN's. A way that was still unjoined after a few rounds of NEBs was dropped, unless those put it under every joined hop, in which case more were run. In, Ga and Zn count as bonded to O, F or N within 2.65, 2.35 and 2.5 Å, and to Cl within 0.35 more. Two anions are bonded within 2.1 Å, or 2.3 with Cl. A metal's count of O leaves out an added O₂. Its bond to O is broken or made if it passes that length by 0.15 Å on both sides.", "film's_making": "The film is modelled by 7 cubic, periodic and stoichiometric cells of 161 atoms, with no surface and no hydrogen of their own. A learned potential cooled each from a melt, at 10 K/ps from 1,900 to 700 K, at no pressure. 1 more of this film's cells was dropped for beginning to crystallise. r²SCAN relaxed the cells to zero pressure, though a cube keeps a shear stress of about 1 GPa, and aged them: it put a vacancy (neutral, and +2) or a proton at each O, or a hydride beside each metal atom, relaxed, undid that and relaxed again, and kept any form that was over 0.04 eV lower with no O–O or metal–metal bond. A wider search can still find lower ones. A sputtered or ALD film isn't made so, and its structure may differ.", "known_errors": "At 14 sites of seven such defects in two compositions, r²SCAN's search was repeated with about twice the starts and paths. Two, of F and Cl in an O's place, found lower starts and hadn't ended. Of the others' 14 lowest barriers, eight stayed within 0.05 eV, and six fell, by 3 to 23%, so a lower hop is often missed. Converged again in cells four times as large, in r²SCAN at the lower cutoff, 13 barriers moved by 0.06 eV (root mean square; 4% of their mean), and one of them by about 20%. Another, which moves 26 atoms, didn't converge there. At the same structures, 94 r²SCAN barriers, none of them O₂'s, differed in VASP by 0.05 eV (root mean square; 4% of their mean), and the oxide ion's by 9%. Against the RPA at the same structures, 131 barriers of F, Cl, N₂ and the oxide ion differed by 8% in r²SCAN, 4% in HSE06, 5% in DD-PBE0 and 14% in HISS (root mean squares, over their mean of 1.3 eV). But 31 of a peroxide were on average 5% under the RPA's in r²SCAN, and 28% over it in HSE06, 33% in DD-PBE0 and 55% in HISS. These defects' prefactors weren't tested, and nor was the harmonic approximation.", "lab_check": "We know of no measured barrier or rate that is surely this defect's, so these values are unchecked.", "cell": {"atoms": "In28 Ga14 Zn28 O91", "side_Å": 12.72, "film's_density_g/cm³": 6.03}, "site": "cell 4, site 117, an O that was chosen at random, apart from its cell's others", "charges": [{"charge": "−2", "start": {"it_is": "an oxide ion", "its_anions": [{"atom": "O", "its_metals_(and_how_many_O_each_has)": "Zn at 2.02 Å (5 O), Zn at 2.06 Å (4 O), In at 2.13 Å (5 O), In at 2.25 Å (6 O)", "Bader_charge_e": -1.29}]}, "other_charges'_lowest_forms,_with_electrons_at_the_conduction_edge": {"0": {"away_Å": 5.2, "over_this_start,_with_that_move_but_no_barrier_eV": {"r²SCAN": 0.95, "HSE06": 1.11, "DD-PBE0": 1.81, "HISS": 1.76}}, "−1": {"away_Å": 4.7, "over_this_start,_with_that_move_but_no_barrier_eV": {"r²SCAN": 0.94, "HSE06": 1.2, "DD-PBE0": 1.56, "HISS": 1.6}}}, "search": "22 relaxations at neighbouring places, 24 NEBs and 17 saddles, some of which may be the same", "hops": [{"hop": "the spare oxide ion moves on", "the_spare's_place_moves,_whichever_O_takes_it,_by_Å": 3.78, "saddles_on_the_way": 1, "film's_change": {"furthest_move": "O by 1.68 Å", "move_over_0.5_Å": "4 O, 4 Zn and 2 In", "bonds_broken": "2 In–O and 5 Zn–O", "bonds_made": "2 In–O and 4 Zn–O"}, "saddle": {"its_unstable_mode_moves_most": "Zn", "moving_O's_metals": "Zn at 2.02 Å (4 O), In at 2.07 Å (5 O), In at 2.17 Å (6 O)", "atoms_within_3.5_Å_of_the_moving_O_xyz": "O 0.00 0.00 0.00; Zn 0.50 -1.14 -1.59; In -0.09 1.98 0.60; In -1.19 -1.39 1.17; Zn 1.10 -0.15 2.29; O -0.63 0.58 2.46; O -0.75 -2.48 -0.69; O 2.31 -0.49 -1.49; O 0.81 -2.11 2.18; Zn 2.74 1.35 -0.81; O 1.99 2.38 0.85; O -0.23 3.11 -1.21; O -2.79 1.94 0.12", "imaginary_wavenumber_cm⁻¹": 77}, "end": {"it_is": "an oxide ion", "its_anions": [{"atom": "O", "its_metals_(and_how_many_O_each_has)": "Zn at 2.10 Å (5 O), In at 2.16 Å (6 O), In at 2.16 Å (5 O), In at 2.22 Å (5 O)", "Bader_charge_e": -1.28}]}, "end_over_the_start_eV": {"r²SCAN": 0.31, "HSE06": 0.28, "DD-PBE0": 0.26, "HISS": 0.15}, "barrier_eV": {"r²SCAN": 0.53, "HSE06": 0.61, "DD-PBE0": 0.62, "HISS": 0.73}, "barrier's_range_across_methods": {"eV": 0.2, "percent_of_their_mean": 31}, "zero-point_change_eV": -0.04, "rates": {"100 °C": {"prefactor_THz": 8.6, "log10_of_the_rate_per_second": {"r²SCAN": 5.8, "HSE06": 4.6, "DD-PBE0": 4.5, "HISS": 3.1}, "range_in_decades": 2.6}, "250 °C": {"prefactor_THz": 7.8, "log10_of_the_rate_per_second": {"r²SCAN": 7.8, "HSE06": 7.0, "DD-PBE0": 6.9, "HISS": 5.9}, "range_in_decades": 1.9}, "400 °C": {"prefactor_THz": 7.5, "log10_of_the_rate_per_second": {"r²SCAN": 8.9, "HSE06": 8.3, "DD-PBE0": 8.2, "HISS": 7.4}, "range_in_decades": 1.5}}}, {"hop": "the spare oxide ion moves on", "the_spare's_place_moves,_whichever_O_takes_it,_by_Å": 3.11, "saddles_on_the_way": 4, "film's_change": {"furthest_move": "O by 2.29 Å", "move_over_0.5_Å": "6 O, 5 Zn and 2 In", "bonds_broken": "5 In–O and 6 Zn–O", "bonds_made": "3 In–O and 7 Zn–O"}, "saddle": {"its_unstable_mode_moves_most": "O", "moving_O's_metals": "Zn at 1.90 Å (4 O), Zn at 1.97 Å (4 O), In at 2.09 Å (6 O)", "atoms_within_3.5_Å_of_the_moving_O_xyz": "O 0.00 0.00 0.00; Zn -1.45 -1.17 0.39; Zn 0.37 1.42 1.32; In 1.27 -1.16 -1.20; O -1.24 0.68 2.18; Zn 1.16 -1.35 2.03; O -0.27 -2.66 -0.57; O 0.35 2.74 -0.29; O 2.35 -1.57 0.58; In -1.49 2.35 -1.20; O 2.87 0.46 -1.08; O 0.07 -1.00 -2.99; O 2.18 1.40 2.01; O -2.67 -1.30 -1.42", "imaginary_wavenumber_cm⁻¹": 118}, "end": {"it_is": "an oxide ion", "its_anions": [{"atom": "O", "its_metals_(and_how_many_O_each_has)": "Zn at 1.99 Å (5 O), Zn at 2.16 Å (5 O), In at 2.16 Å (5 O), In at 2.18 Å (6 O)", "Bader_charge_e": -1.28}]}, "end_over_the_start_eV": {"r²SCAN": 0.13, "HSE06": 0.23, "DD-PBE0": 0.23, "HISS": 0.27}, "barrier_eV": {"r²SCAN": 1.01, "HSE06": 1.2, "DD-PBE0": 1.22, "HISS": 1.37}, "barrier's_range_across_methods": {"eV": 0.36, "percent_of_their_mean": 30}, "zero-point_change_eV": -0.04, "rates": {"100 °C": {"prefactor_THz": 83.0, "log10_of_the_rate_per_second": {"r²SCAN": 0.3, "HSE06": -2.3, "DD-PBE0": -2.6, "HISS": -4.6}, "range_in_decades": 4.9}, "250 °C": {"prefactor_THz": 78.0, "log10_of_the_rate_per_second": {"r²SCAN": 4.2, "HSE06": 2.3, "DD-PBE0": 2.1, "HISS": 0.7}, "range_in_decades": 3.5}, "400 °C": {"prefactor_THz": 76.0, "log10_of_the_rate_per_second": {"r²SCAN": 6.3, "HSE06": 4.9, "DD-PBE0": 4.7, "HISS": 3.6}, "range_in_decades": 2.7}}, "notes": ["Much of the cell rearranges on the way, so its barrier and prefactor may depend strongly on the cell's size."]}], "barriers_of_the_other_hops_that_were_found,_in_r²SCAN_at_the_lower_cutoff_eV": [1.03, 1.14, 1.34, 1.39], "notes": ["At the start, relaxing in HSE06 led to another structure, with a move of 0.7 Å, so that has no value."]}, {"charge": "0", "start": {"it_is": "a peroxide ion", "bonds": ["O–O at 1.485 Å"], "its_anions": [{"atom": "O", "its_metals_(and_how_many_O_each_has)": "Zn at 1.99 Å (4 O), Zn at 1.99 Å (5 O)", "Bader_charge_e": -0.7}, {"atom": "O", "its_metals_(and_how_many_O_each_has)": "Zn at 1.96 Å (5 O), In at 2.24 Å (6 O)", "Bader_charge_e": -0.72}]}, "other_charges'_lowest_forms,_with_electrons_at_the_conduction_edge": {"−1": {"away_Å": 1.3, "over_this_start,_with_that_move_but_no_barrier_eV": {"r²SCAN": -0.01, "HSE06": 0.09, "DD-PBE0": -0.26, "HISS": -0.16, "HSE06, relaxed": 0.05}}, "−2": {"away_Å": 5.2, "over_this_start,_with_that_move_but_no_barrier_eV": {"r²SCAN": -0.95, "HSE06": -1.11, "DD-PBE0": -1.81, "HISS": -1.76}}}, "search": "36 relaxations at neighbouring places, 16 NEBs and 15 saddles, some of which may be the same", "hops": [{"hop": "the O–O bond passes to another pair of O", "saddles_on_the_way": 1, "film's_change": {"furthest_move": "O by 2.18 Å", "move_over_0.5_Å": "2 O", "bonds_broken": "1 Zn–O", "bonds_made": "1 In–O and 1 Zn–O"}, "saddle": {"its_unstable_mode_moves_most": "O", "bonds": ["O–O at 1.966 Å", "O–O at 2.014 Å"], "its_anions": [{"atom": "O", "its_metals_(and_how_many_O_each_has)": "In at 2.11 Å (6 O), In at 2.15 Å (6 O), In at 2.42 Å (6 O), Zn at 2.42 Å (5 O)", "Bader_charge_e": -1.01}, {"atom": "O", "its_metals_(and_how_many_O_each_has)": "In at 2.17 Å (6 O), Zn at 2.28 Å (5 O), In at 2.36 Å (6 O)", "Bader_charge_e": -0.72}, {"atom": "O", "its_metals_(and_how_many_O_each_has)": "Zn at 1.94 Å (5 O), Zn at 1.95 Å (5 O), Zn at 2.03 Å (5 O)", "Bader_charge_e": -1.06}], "moving_O's_metals": "In at 2.17 Å (6 O), Zn at 2.28 Å (5 O), In at 2.36 Å (6 O)", "atoms_within_3.5_Å_of_the_moving_O_xyz": "O 0.00 0.00 0.00; O 0.46 0.07 1.91; O 0.15 0.02 -2.01; In 1.91 -0.82 0.60; Zn 1.02 1.66 -1.20; In -1.53 -0.63 1.69; O 2.41 1.32 0.30; O -1.84 -2.23 0.24; Zn -1.87 -1.86 -1.69; O 0.02 3.23 -0.63; Zn -1.42 0.75 -2.91; O 1.31 -3.02 0.81; Zn 1.00 -1.46 -2.92; In 1.74 2.10 2.17; In -3.22 1.26 -0.54", "imaginary_wavenumber_cm⁻¹": 266}, "end": {"it_is": "a peroxide ion", "bonds": ["O–O at 1.555 Å"], "its_anions": [{"atom": "O", "its_metals_(and_how_many_O_each_has)": "In at 2.11 Å (6 O), In at 2.17 Å (6 O)", "Bader_charge_e": -0.71}, {"atom": "O", "its_metals_(and_how_many_O_each_has)": "In at 2.26 Å (6 O), In at 2.27 Å (6 O), Zn at 2.42 Å (5 O), In at 2.44 Å (6 O)", "Bader_charge_e": -0.76}]}, "end_over_the_start_eV": {"r²SCAN": 0.85, "HSE06": 0.96, "DD-PBE0": 0.96, "HISS": 1.05, "HSE06, relaxed": 0.94}, "barrier_eV": {"r²SCAN": 1.19, "HSE06": 1.66, "DD-PBE0": 1.72, "HISS": 2.06, "HSE06, relaxed": 1.64}, "barrier's_range_across_methods": {"eV": 0.87, "percent_of_their_mean": 53}, "zero-point_change_eV": -0.06, "rates": {"100 °C": {"prefactor_THz": 58.0, "log10_of_the_rate_per_second": {"r²SCAN": -2.3, "HSE06": -8.7, "DD-PBE0": -9.4, "HISS": -14.1, "HSE06, relaxed": -8.3}, "range_in_decades": 11.8}, "250 °C": {"prefactor_THz": 44.0, "log10_of_the_rate_per_second": {"r²SCAN": 2.2, "HSE06": -2.4, "DD-PBE0": -2.9, "HISS": -6.2, "HSE06, relaxed": -2.1}, "range_in_decades": 8.4}, "400 °C": {"prefactor_THz": 39.0, "log10_of_the_rate_per_second": {"r²SCAN": 4.7, "HSE06": 1.1, "DD-PBE0": 0.7, "HISS": -1.8, "HSE06, relaxed": 1.4}, "range_in_decades": 6.5}}}], "barriers_of_the_other_hops_that_were_found,_in_r²SCAN_at_the_lower_cutoff_eV": [1.3, 1.34, 1.41, 1.54, 1.56, 1.73, 1.84], "notes": ["In r²SCAN, HSE06, DD-PBE0, HISS and relaxed HSE06, another charge's lowest form lies under the top of every hop that was found, so it may sooner change its charge in a film that has free electrons. Doing so in place may take more."]}], "note_on_the_runs": "A run of rough relaxations has up to four, with the time of all and the steps of the longest.", "run_times": ["rough r²SCAN relaxations of a search, in our DFT code, 15 runs (162 atoms): 359 to 1,605 s each on 4 vCPUs (AMD EPYC, Intel Xeon).", "rough r²SCAN bands, with their saddles and descents, in our DFT code, 40 runs (162 atoms): 170 to 4,630 s each on 4 vCPUs (AMD EPYC, Intel Xeon).", "r²SCAN saddle search and single point, in our DFT code, 3 runs (162 atoms): 167 to 414 s each on 8 vCPUs (AMD EPYC, Intel Xeon).", "single points in HSE06, DD-PBE0, HISS, with the search for lower states, in our DFT code, 6 runs (162 atoms): 41 to 78 s each on one H100.", "HSE06 saddle search and single point, in our DFT code, 3 runs (162 atoms): 31 to 37 s each on one H100.", "r²SCAN relaxation and single point, in our DFT code, 3 runs (162 atoms): 137 to 306 s each on 8 vCPUs (AMD EPYC, Intel Xeon).", "HSE06 relaxation and single point, in our DFT code, 3 runs (162 atoms): 20 to 24 s each on one H100.", "the whole cell's rough r²SCAN force constants, by finite differences, in our DFT code, 5 runs (162 atoms): 179 to 200 s each on one H100."]}